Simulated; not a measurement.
{"series": "Wet etching of Si(OH)₃–SiH₃ by H₂O₂, as an oxidant", "what_changes": "the number of explicit waters", "about": "These values are gathered from the members' own records, and the series may have further members that aren't given here. A pair of members is compared in the methods that have both. The methods disagree on it if two put it in opposite orders, each by more than any stated margin, and it's otherwise too close to tell if one is within that margin. Signs are counted likewise. A percentage is null where the mean size is within the margin. Agreement between methods doesn't show that they're right.", "quantities": [{"quantity": "the free-energy barrier at 25 °C, in kJ/mol, as the largest rise from the separate reactants, their complex or an intermediate", "methods_and_checks": ["Each cluster is a free molecule, whose name gives the bond that breaks after a dash, or as atoms 1 and 2 of its SMILES, and one step's rate isn't a film's etch rate. The functionals' values are def2-TZVPD single points by PySCF 2.15.1, in SMD water unless another continuum is named, on B3LYP-D4's structures, which a learned potential proposed, and with B3LYP-D4's vibrations. Any CCSD(T) is Psi4 1.11's DLPNO, with MP2's correction to the basis limit and ωB97M-V's solvation. The separate reactants are the cluster alone, and the etchant with its waters, each at 1 mol/L but for water, which is pure. Every method's barrier is along the path whose top is the lowest found by ωB97M-V, though it may start from a minimum beside that path, and every method's highest free energy is on that same path, which needn't be the lowest by the other methods. These calculations missed their check against measurements. ωB97M-V's barriers are 13 kJ/mol (17%) off on average for molecules in water, and order 49 of 53 clearly different pairs rightly, but its differences are about as far off as the measured ones are large. Against films' etch rates it's 27 kJ/mol (30%) off for Si, Ge and their compounds, and 44 (54%) too low for metals' oxides. It orders only 24 of 35 clear pairs of films rightly, and wrongly makes nitride faster than silica in dilute HF, and Ge slower than Si in H₂O₂.", "In our oxidations by peroxides, ωB97M-V is on average 14 kJ/mol (about 12% of the barrier) above CCSD(T) at 100 highest saddles whose O–O is over 1.7 Å, by up to 49, but on average level with it at 292 shorter ones. So a barrier with a long O–O is probably too high, and its choice between two mechanisms with unlike O–O lengths is unreliable.", "The products' complex is the lowest oxidised form that was found, which may lie further steps beyond the last saddle."], "members": [{"member": "no further water molecules", "note": "Oxidation in several steps. Its record lists a doubt.", "ωB97M-V": 121.7, "PBE0-D3(BJ)": 121.3, "LC-ωPBE-D3(BJ)": 126.5, "CCSD(T)": 131.2, "ωB97M-V in C-PCM": 125.4}, {"member": "1 further water molecule", "note": "Oxidation in several steps.", "ωB97M-V": 107.7, "PBE0-D3(BJ)": 106.1, "LC-ωPBE-D3(BJ)": 117.3, "CCSD(T)": 115.7, "ωB97M-V in C-PCM": 111.7}, {"member": "2 further water molecules", "note": "Oxidation in several steps.", "ωB97M-V": 102.0, "PBE0-D3(BJ)": 84.7, "r²SCAN-D4": 67.8, "LC-ωPBE-D3(BJ)": 122.4, "CCSD(T)": 96.9, "ωB97M-V in C-PCM": 98.6}, {"member": "3 further water molecules", "note": "Oxidation in several steps.", "ωB97M-V": 104.3, "PBE0-D3(BJ)": 88.9, "r²SCAN-D4": 57.4, "LC-ωPBE-D3(BJ)": 125.7, "CCSD(T)": 100.8, "ωB97M-V in C-PCM": 99.8}, {"member": "4 further water molecules", "note": "Oxidation in several steps.", "ωB97M-V": 95.8, "PBE0-D3(BJ)": 80.1, "r²SCAN-D4": 53.8, "LC-ωPBE-D3(BJ)": 113.7, "ωB97M-V in C-PCM": 98.3}, {"member": "6 further water molecules", "note": "Oxidation in several steps.", "ωB97M-V": 94.5, "PBE0-D3(BJ)": 80.5, "r²SCAN-D4": 54.6, "LC-ωPBE-D3(BJ)": 115.2, "ωB97M-V in C-PCM": 99.1}]}, {"quantity": "the path's highest free energy above the separate reactants at 25 °C, in kJ/mol", "methods_and_checks": ["Each cluster is a free molecule, whose name gives the bond that breaks after a dash, or as atoms 1 and 2 of its SMILES, and one step's rate isn't a film's etch rate. The functionals' values are def2-TZVPD single points by PySCF 2.15.1, in SMD water unless another continuum is named, on B3LYP-D4's structures, which a learned potential proposed, and with B3LYP-D4's vibrations. Any CCSD(T) is Psi4 1.11's DLPNO, with MP2's correction to the basis limit and ωB97M-V's solvation. The separate reactants are the cluster alone, and the etchant with its waters, each at 1 mol/L but for water, which is pure. Every method's barrier is along the path whose top is the lowest found by ωB97M-V, though it may start from a minimum beside that path, and every method's highest free energy is on that same path, which needn't be the lowest by the other methods. These calculations missed their check against measurements. ωB97M-V's barriers are 13 kJ/mol (17%) off on average for molecules in water, and order 49 of 53 clearly different pairs rightly, but its differences are about as far off as the measured ones are large. Against films' etch rates it's 27 kJ/mol (30%) off for Si, Ge and their compounds, and 44 (54%) too low for metals' oxides. It orders only 24 of 35 clear pairs of films rightly, and wrongly makes nitride faster than silica in dilute HF, and Ge slower than Si in H₂O₂.", "In our oxidations by peroxides, ωB97M-V is on average 14 kJ/mol (about 12% of the barrier) above CCSD(T) at 100 highest saddles whose O–O is over 1.7 Å, by up to 49, but on average level with it at 292 shorter ones. So a barrier with a long O–O is probably too high, and its choice between two mechanisms with unlike O–O lengths is unreliable.", "The products' complex is the lowest oxidised form that was found, which may lie further steps beyond the last saddle."], "members": [{"member": "no further water molecules", "ωB97M-V": 121.7, "PBE0-D3(BJ)": 121.3, "LC-ωPBE-D3(BJ)": 126.5, "CCSD(T)": 131.2, "ωB97M-V in C-PCM": 125.4}, {"member": "1 further water molecule", "ωB97M-V": 107.7, "PBE0-D3(BJ)": 106.1, "LC-ωPBE-D3(BJ)": 117.3, "CCSD(T)": 115.7, "ωB97M-V in C-PCM": 111.7}, {"member": "2 further water molecules", "ωB97M-V": 102.0, "PBE0-D3(BJ)": 84.7, "r²SCAN-D4": 67.8, "LC-ωPBE-D3(BJ)": 122.4, "CCSD(T)": 96.9, "ωB97M-V in C-PCM": 98.6}, {"member": "3 further water molecules", "ωB97M-V": 104.3, "PBE0-D3(BJ)": 88.9, "r²SCAN-D4": 57.4, "LC-ωPBE-D3(BJ)": 125.7, "CCSD(T)": 100.8, "ωB97M-V in C-PCM": 99.8}, {"member": "4 further water molecules", "ωB97M-V": 95.8, "PBE0-D3(BJ)": 80.1, "r²SCAN-D4": 53.8, "LC-ωPBE-D3(BJ)": 113.7, "ωB97M-V in C-PCM": 98.3}, {"member": "6 further water molecules", "ωB97M-V": 94.5, "PBE0-D3(BJ)": 80.5, "r²SCAN-D4": 54.6, "LC-ωPBE-D3(BJ)": 115.2, "ωB97M-V in C-PCM": 99.1}]}]}